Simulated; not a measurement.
{"reaction": "Ru(dmbd)(CO)2 + CH4 → RuH(dmbd)(CH3)(CO)2", "what": "Oxidative addition in the gas: the metal inserts into the C–H bond of CH4.", "abbreviations": {"dmbd": "2,3-dimethylbutadiene, C6H10"}, "about": "One reaction of two uncharged molecules in the gas. The first is a precursor for atomic layer or chemical vapour deposition, a fragment of one or the product of its earlier exchanges, and the other a co-reactant, etchant, by-product or radical that it may meet. Such reactions run where doses overlap, and are only analogues of those on a surface. The reaction was listed by rule, so the same pair may react faster in another way, and its molecules may never have been made. Each is taken as a monomer, though some, such as BH3 and many of Al's, dimerise. Formulas show which atoms are joined, and no multiple bonds.", "method": {"program": "PySCF 2.15.1, in Gaussian basis sets with density fitting. Elements beyond Kr have scalar-relativistic core potentials, and lighter ones no relativity.", "search": "The learned potential OrbMol-v2 searched each molecule's shapes, conformers and spins. It sought the path from random guesses with the bonds half made, and by drawing the free molecules together, and followed each saddle down on both sides. Isomers of one complex are taken to interconvert freely.", "structures": "The lowest few forms of each molecule and the lowest path's saddles were relaxed in ωB97X-D3(BJ), in def2-TZVP with def2-SVP on C and H. So were that path's intermediates, and the reactants' complex and the deepest one where the potential binds them by over 34 kJ/mol, in one whole spin. That functional also gave the harmonic vibrations (by finite differences), the dipoles, the Mayer bond orders and the Hirshfeld charges, whose free atoms are spherical, spin-restricted Hartree–Fock ones.", "energies": "Single points on those structures in def2-TZVPD, with no counterpoise correction. ωB97M-V is the main method, and each molecule has the spin that is lowest in it. Open shells are unrestricted, and so is a singlet saddle, pair's complex or molecule with a partly filled d shell, where ωB97X-D3(BJ) finds that lower. Those states were tested for stability only in that functional, from which the others start. The d⁰ molecules of Cr, Ru and Os were tested too, unless a doubt says otherwise, but are taken as open shells only where all four functionals prefer that by 8 kJ/mol or more, since exact exchange favours it. Other singlet molecules are restricted and untested. r²SCAN has no exact exchange, and usually puts barriers too low. Spin–orbit coupling is left out, but for the levels of free O, OH and halogen atoms, which are from separate first-order PBE0 runs in our DFT code.", "thermal_terms": "Ideal gases at 1 bar, of rigid rotors with unscaled harmonic vibrations, each in one conformer. The entropy of modes under about 100 cm⁻¹ is damped by Grimme's formula. All the methods share these terms.", "rates": "Transition-state theory from the free reactants over each saddle, with Eckart's tunnelling. That is in series with their meeting, as hard spheres 5 Å across, and with the products' parting, by detailed balance with such a meeting (or for a single product, with its falling apart at kT/h). They're forward rates, in the limit of high pressure, with any complex in a steady state. An error of 10 kJ/mol changes one eightfold at 300 °C. The shared entropies' error can be tenfold too, and isn't in the spread."}, "known_errors": ["Against measurements on small molecules, ωB97M-V missed three of our five marks. Its reaction enthalpies are off by 7 kJ/mol on average (8%) in 27 cases with no transition metal, which passed, and by 20 (24%) in 14 with one, which missed. Its 16 rates of abstraction are off threefold on average, which passed. Its 12 other rates are off twentyfold, and their changes between like cases by 106%, which missed. The worst are its only two of transition metals: Ti(NMe2)4 with NH3 is ten million times too slow, for no known reason, and Fe(CO)4 with H2, which changes spin, 20,000 times too fast. Its 20 activation energies are off by 7 kJ/mol (42%), which missed. In that order CCSD(T), which lacks that Ti case, is off by 6%, 16%, elevenfold, eightfold and 21%. Four more cases have no calculated rate. Nearly all the rates are of silanes and germanes, and none is of Mo, W, Ru, Rh or Ir, nor of an exchange between centres, a silylation, an addition to an oxo or a transfer of O.", "In 47 random cases with a rate, most of them small, a separate search from other random starts gave one over ten times higher in 1 (2%), by 300,000 times, and over ten times lower in 2.", "DFT refines only the potential's lowest saddle for a stage, unless that fails. "], "molecules": {"Ru(dmbd)(CO)2": {"spin": "singlet", "charges_e": ["Ru +0.30"], "dipole_D": 3.22, "symmetry_number": 1}, "CH4": {"spin": "singlet", "reacting_bonds": ["C–H 1.10 Å, order 1.00"], "dipole_D": 0.0, "symmetry_number": 12}, "RuH(dmbd)(CH3)(CO)2": {"spin": "singlet", "reacting_bonds": ["Ru–C 2.21 Å, order 0.83", "Ru–H 1.62 Å, order 0.73"], "charges_e": ["Ru +0.32"], "dipole_D": 2.88, "symmetry_number": 1}}, "the_parted_bond_in_the_product": "C–H 3.73 Å, order 0.02", "reaction_enthalpy_at_298_K_kJ_mol": {"ωB97M-V": 27.4, "PW6B95-D3(BJ)": 46.1, "PBE0-D3(BJ)": 35.1, "r²SCAN-D4": 30.9, "range": "18.7 kJ/mol, 54% of their mean size", "signs": "agree"}, "of_which_zero_point_kJ_mol": 2.0, "reaction_entropy_at_298_K_J_mol_K": -153.6, "ωB97M-V_reaction_free_energy_at_1_bar_kJ_mol": {"100 °C": 84.8, "200 °C": 100.1, "300 °C": 115.1, "400 °C": 129.7}, "paths": [{"whole_spin": "singlet", "tries": 168, "path": "The lowest found. A lower one may exist.", "stages": [{"saddle_between": "the reactants' complex and an intermediate with both the old and the new bonds, by descents in DFT", "imaginary_mode_cm-1": "253i", "enthalpy_over_the_free_reactants_at_298_K_kJ_mol": {"ωB97M-V": 39.1, "PW6B95-D3(BJ)": 33.6, "PBE0-D3(BJ)": 38.9, "r²SCAN-D4": 36.2, "range": "5.5 kJ/mol, 15% of their mean size", "signs": "agree"}, "of_which_zero_point_kJ_mol": -1.6, "entropy_at_298_K_J_mol_K": -100.0, "parting": ["C–H 1.10 Å, order 0.98"], "forming": ["Ru–C 3.73 Å, order 0.03", "Ru–H 2.81 Å, order 0.04"], "charge_on_the_first_reactants_atoms_e": 0.01, "structure_Å": "Ru 0.00 0.00 0.00; C 1.07 0.91 -1.62; H 2.10 1.26 -1.49; H 0.38 1.68 -1.98; C 0.89 -0.46 -1.90; C 2.06 -1.40 -2.06; H 2.99 -0.90 -1.76; H 1.96 -2.31 -1.46; H 2.16 -1.70 -3.12; C -0.48 -0.97 -1.89; C -1.54 -0.10 -1.63; H -2.54 -0.52 -1.51; H -1.52 0.96 -1.92; C -0.72 -2.46 -1.99; H -0.07 -3.02 -1.30; H -0.50 -2.81 -3.01; H -1.76 -2.70 -1.76; C 1.53 -0.11 1.07; O 2.51 -0.25 1.66; C -1.30 0.11 1.47; O -2.09 0.25 2.29; C -1.48 3.42 -0.13; H -1.47 3.64 -1.20; H -0.66 2.73 0.12; H -2.44 2.95 0.13; H -1.37 4.35 0.44"}, {"saddle_between": "an intermediate with both the old and the new bonds and the product, by descents on the potential, whose saddle is like this one", "imaginary_mode_cm-1": "746i", "enthalpy_over_the_free_reactants_at_298_K_kJ_mol": {"ωB97M-V": 52.0, "PW6B95-D3(BJ)": 69.9, "PBE0-D3(BJ)": 56.5, "r²SCAN-D4": 55.7, "range": "17.9 kJ/mol, 31% of their mean size", "signs": "agree"}, "of_which_zero_point_kJ_mol": -0.2, "entropy_at_298_K_J_mol_K": -149.2, "parting": ["C–H 1.66 Å, order 0.26"], "forming": ["Ru–C 2.23 Å, order 0.71", "Ru–H 1.59 Å, order 0.64"], "charge_on_the_first_reactants_atoms_e": 0.11, "structure_Å": "Ru 0.00 0.00 0.00; C 0.48 1.78 -1.16; H 1.15 2.54 -0.74; H -0.43 2.19 -1.59; C 1.11 0.63 -1.75; C 2.60 0.54 -1.90; H 3.10 1.23 -1.21; H 2.99 -0.47 -1.71; H 2.89 0.83 -2.93; C 0.22 -0.44 -2.12; C -1.17 -0.25 -1.84; H -1.82 -1.12 -1.96; H -1.65 0.70 -2.07; C 0.72 -1.74 -2.71; H 1.72 -2.01 -2.36; H 0.74 -1.66 -3.81; H 0.03 -2.56 -2.45; C 1.35 0.26 1.31; O 2.18 0.41 2.08; C -1.44 0.90 0.96; O -2.31 1.39 1.51; C -0.88 -1.88 0.80; H 0.55 -1.49 0.06; H -1.94 -1.63 0.97; H -0.45 -2.20 1.76; H -0.87 -2.75 0.12"}], "lowest_complexes_found": [{"what": "an intermediate with both the old and the new bonds", "enthalpy_over_the_free_reactants_at_298_K_kJ_mol": {"ωB97M-V": -27.6, "PW6B95-D3(BJ)": -20.9, "PBE0-D3(BJ)": -25.1, "r²SCAN-D4": -25.1, "range": "6.7 kJ/mol, 27% of their mean size", "signs": "agree"}, "entropy_at_298_K_J_mol_K": -129.2, "parting": ["C–H 1.12 Å, order 0.87"], "forming": ["Ru–C 2.70 Å, order 0.19", "Ru–H 2.03 Å, order 0.13"], "charge_on_the_first_reactants_atoms_e": -0.05}]}], "rates": {"°C": [100, 200, 300, 400], "log10_rate_constant_cm3_per_molecule_and_s": {"ωB97M-V": [-21.3, -19.6, -18.5, -17.7], "PW6B95-D3(BJ)": [-23.8, -21.6, -20.1, -19.1], "PBE0-D3(BJ)": [-22.0, -20.1, -18.9, -18.0], "r²SCAN-D4": [-21.8, -20.1, -18.8, -17.9], "range": [2.5, 2.0, 1.6, 1.4]}, "ωB97M-V_log10_chance_per_collision": [-12.1, -10.5, -9.3, -8.5], "ωB97M-V_limited_at_300_°C_by": "a saddle", "ωB97M-V_tunnelling_factor_at_the_highest_saddle": [1.5, 1.3, 1.2, 1.1]}, "doubts": ["A single product has to lose its energy in collisions, so at a reactor's low pressure the rate can be far lower, or the product may fall apart in another way.", "Some of these results are doubtful; see the notes after them."], "notes_on_the_results": {"doubts": ["In ωB97X-D3(BJ) RuH(dmbd)(CH3)(CO)2 has a singlet form at least 69 kJ/mol lower, in which a new C–H bond has formed, so it may not last.", "The product's values are for its lowest isomer, whose new ligands are 154° apart. The path may end in a higher isomer that has them side by side, and no way between the two was sought."]}, "run_times": ["search over shapes, conformers and spins, with the learned potential OrbMol-v2, 2 runs (5 to 21 atoms): 9 to 119 s each on 4 vCPUs (AMD EPYC, Intel Xeon).", "ωB97X-D3(BJ) relaxations and vibrations, and single points in four functionals, in PySCF (21 atoms): 2,797 s on 8 vCPUs (AMD EPYC).", "ωB97X-D3(BJ) relaxations and vibrations, and single points in four functionals, in PySCF (5 atoms): 15 s on 4 vCPUs (AMD EPYC).", "search over shapes, conformers and spins, with the learned potential OrbMol-v2 (26 atoms): 158 s on 16 vCPUs (AMD EPYC).", "ωB97X-D3(BJ) relaxations and vibrations, and single points in four functionals, in PySCF (26 atoms): 3,767 s on 16 vCPUs (AMD EPYC).", "search for a reaction's path, with the learned potential OrbMol-v2, 2 runs (26 atoms): 554 to 765 s each on 16 vCPUs (Intel Xeon).", "ωB97X-D3(BJ) saddle search and vibrations, and single points in four functionals, in PySCF, 2 runs (26 atoms): 1,712 to 5,549 s each on 16 vCPUs (AMD EPYC).", "ωB97X-D3(BJ) relaxation of a complex, its vibrations, and single points in four functionals, in PySCF (26 atoms): 2,669 s on 16 vCPUs (Intel Xeon)."]}